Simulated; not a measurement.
{"material": "HfMo2", "structure_type": "space group Fd-3m", "space_group": "Fd-3m (227)", "method": "Plane-wave PAW DFT, on a perfect, fully ordered crystal. r²SCAN, PBEsol and RPBE each relaxed it at 0 K within its space group, and searched its primitive cell for a lower electronic or magnetic state. Each keeps its own lattice. The main method is r²SCAN, whose lattice and moments any further method takes, with no such search. Spin–orbit coupling is left out unless it's named. The values are thermal means at 295 K over the interpolated bands' Fermi surface, of both spins. ρλ is the resistivity times the mean free path if every state has the same path, and at equal specularity and reflection a lower one usually means that walls and grain boundaries cost less. Its mean is that of the mean conductivity. The ballistic conductance is per area of the named plane. Sheets are counted in the double-zone scheme where the space group sticks bands together. A separate HSE06 run did search for a lower state, and the doubts give its result. These values have no lab check of their own.", "conventional_cell_by_method": {"r²SCAN": {"a_A": 7.5479}, "PBEsol": {"a_A": 7.494}, "RPBE": {"a_A": 7.6147}}, "primitive_cell_in_r²SCAN": {"vectors_A": [[0.0, 3.7739, 3.7739], [3.7739, 0.0, 3.7739], [3.7739, 3.7739, 0.0]], "fractional_sites": [["Hf", 0.75, 0.75, 0.75], ["Hf", 0.5, 0.5, 0.5], ["Mo", 0.125, 0.125, 0.125], ["Mo", 0.125, 0.125, 0.625], ["Mo", 0.125, 0.625, 0.125], ["Mo", 0.625, 0.125, 0.125]]}, "by_method": {"r²SCAN": {"rho_lambda_1e-16_ohm_m2": 12.1, "ballistic_conductance_1e15_S_m2": {"(001)": 0.614, "(110)": 0.622, "(111)": 0.607, "mean over all planes": 0.62}, "area_of_both_spins_per_A2": 25.3, "mean_speed_1e5_m_s": 6.55, "states_per_eV_and_atom": 0.473}, "PBEsol": {"rho_lambda_1e-16_ohm_m2": 11.5, "ballistic_conductance_1e15_S_m2": {"(001)": 0.646, "(110)": 0.653, "(111)": 0.635, "mean over all planes": 0.65}, "area_of_both_spins_per_A2": 26.5, "mean_speed_1e5_m_s": 6.29, "states_per_eV_and_atom": 0.501}, "RPBE": {"rho_lambda_1e-16_ohm_m2": 12.2, "ballistic_conductance_1e15_S_m2": {"(001)": 0.608, "(110)": 0.615, "(111)": 0.6, "mean over all planes": 0.613}, "area_of_both_spins_per_A2": 25.0, "mean_speed_1e5_m_s": 6.05, "states_per_eV_and_atom": 0.518}, "r²SCAN with spin–orbit coupling": {"rho_lambda_1e-16_ohm_m2": 12.2, "ballistic_conductance_1e15_S_m2": {"(001)": 0.611, "(110)": 0.618, "(111)": 0.604, "mean over all planes": 0.616}, "area_of_both_spins_per_A2": 25.1, "mean_speed_1e5_m_s": 6.48, "states_per_eV_and_atom": 0.472}, "LAK": {"rho_lambda_1e-16_ohm_m2": 12.4, "ballistic_conductance_1e15_S_m2": {"(001)": 0.6, "(110)": 0.607, "(111)": 0.594, "mean over all planes": 0.606}, "area_of_both_spins_per_A2": 24.7, "mean_speed_1e5_m_s": 6.68, "states_per_eV_and_atom": 0.456}, "TASK": {"rho_lambda_1e-16_ohm_m2": 12.2, "ballistic_conductance_1e15_S_m2": {"(001)": 0.611, "(110)": 0.618, "(111)": 0.603, "mean over all planes": 0.616}, "area_of_both_spins_per_A2": 25.1, "mean_speed_1e5_m_s": 6.97, "states_per_eV_and_atom": 0.441}, "HSE06": {"rho_lambda_1e-16_ohm_m2": 12.9, "ballistic_conductance_1e15_S_m2": {"(001)": 0.576, "(110)": 0.582, "(111)": 0.572, "mean over all planes": 0.581}, "area_of_both_spins_per_A2": 23.7, "mean_speed_1e5_m_s": 7.59, "states_per_eV_and_atom": 0.386}}, "mean_rho_lambda": {"range_across_methods_as_percent_of_their_mean": 11.0, "over_copper's_in_the_same_functional": {"r²SCAN": 1.84, "PBEsol": 1.77, "RPBE": 1.77, "r²SCAN with spin–orbit coupling": 1.85, "LAK": 1.88, "TASK": 1.85, "HSE06": 1.96}}, "sheets_in_r²SCAN_at_0_K_with_at_least_1_percent_of_the_area": [{"copies": 1, "form": "open", "percent_of_the_area": 36.0, "mean_speed_1e5_m_s": 5.8}, {"copies": 1, "form": "closed, around holes", "percent_of_the_area": 29.0, "mean_speed_1e5_m_s": 9.68}, {"copies": 1, "form": "open", "percent_of_the_area": 20.0, "mean_speed_1e5_m_s": 5.27}, {"copies": 1, "form": "closed, around holes", "percent_of_the_area": 6.5, "mean_speed_1e5_m_s": 3.2}, {"copies": 1, "form": "closed, around holes", "percent_of_the_area": 5.5, "mean_speed_1e5_m_s": 4.02}, {"copies": 1, "form": "closed, around holes", "percent_of_the_area": 3.1, "mean_speed_1e5_m_s": 5.26}], "percent_of_the_projected_states_within_0.1_eV_of_the_Fermi_level_in_r²SCAN": {"Hf s": 1, "Hf p": 2, "Hf d": 28, "Mo s": 7, "Mo p": 5, "Mo d": 57}, "notes_on_the_results": {"doubts": ["In HSE06 the program warned of a possible lower state, with a gap or unpaired spins, though true metals can get that warning too. A search of the primitive cell found none."]}, "run_times": ["r²SCAN relaxation of the crystal, with a search for lower electronic states, in the DFT code (6 atoms): 57 s on 32 vCPUs (AMD EPYC 9755).", "PBEsol relaxation of the crystal, with a search for lower electronic states, in the DFT code (6 atoms): 124 s on 32 vCPUs (Intel Xeon).", "RPBE relaxation of the crystal, with a search for lower electronic states, in the DFT code (6 atoms): 32 s on 32 vCPUs (AMD EPYC 9755).", "r²SCAN Fermi surface, in the DFT code (6 atoms): 22 s on 16 vCPUs (AMD EPYC).", "PBEsol Fermi surface, in the DFT code (6 atoms): 7 s on 16 vCPUs (AMD EPYC).", "RPBE Fermi surface, in the DFT code (6 atoms): 7 s on 16 vCPUs (AMD EPYC).", "r²SCAN with spin–orbit coupling Fermi surface, in the DFT code (6 atoms): 18 s on 16 vCPUs (AMD EPYC).", "LAK Fermi surface, in the DFT code (6 atoms): 17 s on 16 vCPUs (AMD EPYC 9755).", "TASK Fermi surface, in the DFT code (6 atoms): 14 s on 16 vCPUs (AMD EPYC 9755).", "HSE06 Fermi surface, in the DFT code (6 atoms): 59 s on 16 vCPUs (AMD EPYC 9755).", "HSE06 Fermi surface after a search for lower electronic states, in the DFT code (6 atoms): 130 s on 16 vCPUs (AMD EPYC)."]}